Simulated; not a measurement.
{"material": "P6₃/mmc MoS₂(0001) on R-3m YOF(0001)", "family": "junctions of semiconductors and insulators", "design": {"substrate": "YOF", "film": "MoS2", "fit": 1}, "method": "One abrupt interface between two stoichiometric slabs in vacuum, at 0 K, with the film strained to the substrate. Indices are on the axes of each space group's standard setting. Each crystal was relaxed beforehand in r²SCAN+rVV10 in VASP. The learned potential PET-MAD ranked its faces and endings, and with D3 chose the arrangement, and but for magnetic metals and some other magnets set the film's thinning and inner displacements and each slab's far face, which DFT holds as they are. r²SCAN+rVV10 in our DFT code (PAW, 480 eV, dipole correction) relaxed up to 6 Å on each side of the interface, and the same atoms of each slab alone, for up to three pairs of endings. The values are those of the pair with the highest work of separation less the cost of its two cuts, which is the potential's less what the bare slabs gain in DFT. Band edges are those of the unstrained bulk crystals in HSE06, plus any spin–orbit shift from r²SCAN in VASP, lined up by the atoms' potentials in each slab's middle, and followed to the interface along any field there.", "check_against_measurements": {"summary": "The valence offsets were compared with published measurements on 103 pairs, whatever face was measured, and the conduction offsets on 40, many of them derived from measured gaps. They were 0.91 and 0.93 eV off (root mean square). Half of the valence offsets were within 0.38 eV, but 19 missed by over 1 eV, and the worst by 3.9 eV. Sorted afterwards, those with a face that is said to be made neutral by a partly filled plane, or with a warning of a field, did no better than predicting no change, and those with a gap of over 6 eV were about 1.2 eV off. The work and the dipole are unchecked. About a fifth of the library was added after this comparison: most of its magnets, ordered alloys and semimetals, every crystal of over 24 atoms, and those with Pr, Nd or a noble gas.", "properties": {"valence offset": {"bar": "missed, with a mean error in a change of 0.92 eV, against a bar of 0.35 and 1.76 for predicting no change", "least_change_taken_as_resolved": "0.95 eV"}, "conduction offset": {"bar": "missed, with a mean error in a change of 0.70 eV, against a bar of 0.35 and 1.42 for predicting no change", "least_change_taken_as_resolved": "0.95 eV"}}}, "known_limit": "Our DFT code often warns that a k-mesh, which is shifted off Γ, lacks the crystal's symmetry. For 107 bulk crystals with that warning, the HSE06 gaps were within 0.1 eV of VASP's. Its effect on the slabs is untested.", "warnings": ["Nothing tests how far the two crystals would react in time, or whether this interface could be grown. Other faces, endings or oxygen contents can give very different values."], "substrate": {"formula": "YOF", "space_group": "R-3m", "lattice_lengths_A": [3.786, 3.786, 18.832], "face": "(0001)", "cells_in_the_ending": 1, "outer_planes_before_relaxing": "F, Y at 1.0 Å, O at 1.6 Å", "on_the_relaxed_bare_face": "each element's outermost atom lies at a depth of 0.0 Å for F, 1.1 Å for Y and 1.6 Å for O", "hse06_gap_eV": 6.66, "r2scan_rvv10_gap_without_spin_orbit_coupling_eV": 5.47, "spin_orbit_coupling_included": true, "bare_ionisation_energy_eV": 7.53, "bare_electron_affinity_eV": 0.87}, "film": {"formula": "MoS2", "space_group": "P6_3/mmc", "lattice_lengths_A": [3.175, 3.175, 12.402], "face": "(0001)", "cells_in_the_ending": 1, "outer_planes_before_relaxing": "S, Mo at 1.6 Å", "on_the_relaxed_bare_face": "each element's outermost atom lies at a depth of 0.0 Å for S and 1.5 Å for Mo", "note": "The lattice lengths are the unstrained crystal's, and the bare levels the strained film's.", "hse06_gap_eV": 1.45, "r2scan_rvv10_gap_without_spin_orbit_coupling_eV": 1.01, "spin_orbit_coupling_included": true, "bare_ionisation_energy_eV": 5.89, "bare_electron_affinity_eV": 4.44}, "fit": "4 cells of MoS₂(0001) on 3 of YOF(0001), with [2-1-10] along [10-10], in 37.2 Å² and 102 atoms; the film is strained by +3.3% and +3.3% in the plane and −1.2% along its normal", "values": {"valence_offset_eV": 1.72, "conduction_offset_eV": -3.49, "work_of_separation_J_per_m2": 0.27, "shortest_distance_across_A": 2.94, "interface_dipole_eV": 0.08, "alignment": "straddling (type I), with the lower conduction edge in MoS₂ and the higher valence edge in MoS₂"}, "standard_errors": {}, "definitions": {"valence_offset_eV": "The film's valence edge less the substrate's.", "conduction_offset_eV": "The film's conduction edge less the substrate's.", "work_of_separation_J_per_m2": "The energy to part the interface into two relaxed slabs, with the film still strained.", "shortest_distance_across_A": "The shortest distance between an atom of the substrate and one of the film.", "interface_dipole_eV": "How far joining raises the film's levels against the substrate's, from where a common vacuum level puts them."}, "search": ["the learned potential PET-MAD, with D3's dispersion, relaxed 32 placings, and has a work of separation of 0.36 J/m² for this one", "YOF ends, before relaxing and in one cell of its face, in F, Y at 1.0 Å, O at 1.6 Å", "MoS₂ ends, before relaxing and in one cell of its face, in S, Mo at 1.6 Å"], "other_endings": [], "bonding": "shortest distance across 2.94 Å (S–F, the film's atom first); contacts within 1.17 times their covalent radii and 0.7 Å of both atoms' shortest: none", "structure": {"cell_A": [[0.0, 6.558, 0.0], [-5.679, -3.279, 0.0], [0.0, 0.0, 56.0]], "symbols": "F Y O O Y F F Y O O Y F F Y O O Y F F Y O O Y F F Y O O Y F F Y O O Y F F Y O O Y F F Y O O Y F F Y O O Y F S Mo S S Mo S S Mo S S Mo S S Mo S S Mo S S Mo S S Mo S S Mo S S Mo S S Mo S S Mo S S Mo S S Mo S S Mo S S Mo S", "substrate_atoms": 54, "positions_from_the_learned_potential_A": [[-1.89, 1.1, 7.18], [-3.79, 2.19, 8.25], [-3.78, 0.0, 8.82], [-3.79, 2.19, 10.5], [-0.0, 0.0, 11.06], [-1.89, 1.09, 12.12], [-1.89, 3.28, 13.48], [-1.89, 1.09, 14.53], [-3.79, 2.19, 15.08], [-1.89, 1.09, 16.8], [-3.79, 2.19, 17.36], [-3.79, 0.0, 18.4], [-3.79, 2.18, 19.79], [-0.01, 6.55, 20.84], [-1.9, 1.09, 21.4], [-1.9, 3.28, 23.09], [-1.9, 1.09, 23.66], [-3.79, 2.15, 24.68], [-3.78, -2.18, 7.18], [-5.68, -1.09, 8.25], [-5.68, 3.28, 8.82], [-5.68, -1.09, 10.5], [-1.89, 3.28, 11.06], [-3.79, 4.37, 12.12], [-3.79, -0.0, 13.48], [-3.79, 4.37, 14.53], [-5.68, -1.09, 15.08], [-3.79, 4.37, 16.8], [-5.68, -1.09, 17.36], [-5.68, 3.28, 18.4], [-0.0, 2.19, 19.79], [-1.9, 3.28, 20.84], [-3.79, 4.36, 21.4], [-3.79, -0.01, 23.07], [-3.79, -2.18, 23.65], [-5.67, -1.08, 24.7], [-5.68, 1.1, 7.18], [-1.89, 5.46, 8.25], [-1.89, 3.28, 8.82], [-1.89, -1.09, 10.5], [-3.79, 0.0, 11.06], [-5.68, 1.09, 12.12], [-0.0, 6.56, 13.48], [-5.68, 1.09, 14.53], [-1.89, 5.46, 15.08], [-0.0, 4.37, 16.8], [-1.89, 5.46, 17.36], [-1.89, 3.28, 18.4], [-1.9, -1.09, 19.79], [-3.79, -0.0, 20.84], [-0.01, 4.37, 21.4], [-0.0, 6.56, 23.09], [-0.0, 4.37, 23.66], [-1.92, -1.08, 24.7], [-2.92, 1.28, 48.82], [-3.87, 2.92, 47.29], [-2.92, 1.28, 45.76], [-3.87, 2.91, 42.73], [-2.92, 1.27, 41.2], [-3.87, 2.91, 39.67], [-2.92, 1.27, 36.6], [-3.87, 2.91, 35.07], [-2.92, 1.27, 33.54], [-3.84, 2.94, 30.52], [-2.9, 1.3, 28.99], [-3.85, 2.96, 27.48], [-2.92, 4.55, 48.82], [-3.87, -0.36, 47.29], [-2.92, 4.56, 45.76], [-3.87, -0.37, 42.73], [-2.92, 4.55, 41.2], [-3.87, -0.37, 39.67], [-2.92, 4.55, 36.6], [-3.87, -0.37, 35.07], [-2.92, 4.55, 33.54], [-3.85, -0.34, 30.52], [-2.89, 4.58, 28.99], [-3.84, -0.34, 27.46], [-0.08, 2.92, 48.82], [-1.03, 4.55, 47.29], [-0.08, 2.92, 45.76], [-1.03, 4.55, 42.73], [-0.08, 2.91, 41.2], [-1.03, 4.55, 39.67], [-0.08, 2.91, 36.6], [-1.03, 4.55, 35.07], [-0.08, 2.91, 33.54], [-1.0, 4.57, 30.52], [-0.06, 2.93, 28.99], [-0.99, 4.57, 27.47], [-0.08, 6.19, 48.82], [-1.03, 1.28, 47.29], [-0.08, 6.2, 45.76], [-1.03, 1.27, 42.73], [-0.08, 6.19, 41.2], [-1.03, 1.27, 39.67], [-0.08, 6.19, 36.6], [-1.03, 1.27, 35.07], [-0.08, 6.19, 33.54], [-1.01, 1.3, 30.52], [-0.06, 6.22, 29.0], [-1.02, 1.29, 27.47]], "relaxed_positions_A": [[-1.89, 1.1, 7.18], [-3.79, 2.19, 8.25], [-3.78, 0.0, 8.82], [-3.79, 2.19, 10.5], [-0.0, 0.0, 11.06], [-1.89, 1.09, 12.12], [-1.89, 3.28, 13.48], [-1.89, 1.09, 14.53], [-3.79, 2.19, 15.08], [-1.89, 1.09, 16.8], [-3.79, 2.19, 17.36], [-3.79, 0.0, 18.4], [-3.79, 2.18, 19.77], [-0.0, 6.55, 20.82], [-1.89, 1.09, 21.38], [-1.9, 3.28, 23.07], [-1.9, 1.09, 23.63], [-3.79, 2.15, 24.66], [-3.78, -2.18, 7.18], [-5.68, -1.09, 8.25], [-5.68, 3.28, 8.82], [-5.68, -1.09, 10.5], [-1.89, 3.28, 11.06], [-3.79, 4.37, 12.12], [-3.79, 0.0, 13.48], [-3.79, 4.37, 14.53], [-5.68, -1.09, 15.08], [-3.79, 4.37, 16.8], [-5.68, -1.09, 17.36], [-5.68, 3.28, 18.4], [-0.0, 2.18, 19.77], [-1.89, 3.28, 20.82], [-3.79, 4.37, 21.38], [-3.79, -0.01, 23.05], [-3.79, -2.18, 23.62], [-5.66, -1.08, 24.68], [-5.68, 1.1, 7.18], [-1.89, 5.46, 8.25], [-1.89, 3.28, 8.82], [-1.89, -1.09, 10.5], [-3.79, 0.0, 11.06], [-5.68, 1.09, 12.12], [0.0, 6.56, 13.48], [-5.68, 1.09, 14.53], [-1.89, 5.46, 15.08], [0.0, 4.37, 16.8], [-1.89, 5.46, 17.36], [-1.89, 3.28, 18.4], [-1.89, -1.09, 19.77], [-3.79, -0.0, 20.81], [-0.0, 4.37, 21.38], [-0.0, 6.56, 23.07], [0.0, 4.36, 23.63], [-1.91, -1.08, 24.69], [-2.91, 1.3, 48.88], [-3.85, 2.94, 47.35], [-2.91, 1.3, 45.82], [-3.85, 2.93, 42.79], [-2.91, 1.29, 41.26], [-3.85, 2.93, 39.73], [-2.91, 1.29, 36.66], [-3.85, 2.93, 35.13], [-2.91, 1.3, 33.6], [-3.84, 2.95, 30.52], [-2.9, 1.31, 29.0], [-3.85, 2.96, 27.48], [-2.91, 4.58, 48.88], [-3.85, -0.34, 47.35], [-2.91, 4.58, 45.82], [-3.85, -0.35, 42.79], [-2.91, 4.57, 41.26], [-3.85, -0.35, 39.73], [-2.91, 4.57, 36.66], [-3.85, -0.34, 35.13], [-2.91, 4.57, 33.6], [-3.85, -0.34, 30.52], [-2.89, 4.59, 29.0], [-3.84, -0.33, 27.47], [-0.07, 2.94, 48.88], [-1.01, 4.58, 47.35], [-0.07, 2.94, 45.82], [-1.01, 4.57, 42.79], [-0.07, 2.93, 41.26], [-1.01, 4.57, 39.73], [-0.07, 2.93, 36.66], [-1.01, 4.57, 35.13], [-0.07, 2.93, 33.6], [-1.0, 4.58, 30.52], [-0.06, 2.94, 28.99], [-0.99, 4.57, 27.47], [-0.07, 6.22, 48.88], [-1.01, 1.3, 47.35], [-0.07, 6.22, 45.82], [-1.01, 1.29, 42.79], [-0.07, 6.21, 41.26], [-1.01, 1.29, 39.73], [-0.07, 6.21, 36.66], [-1.01, 1.29, 35.13], [-0.07, 6.21, 33.6], [-1.01, 1.3, 30.52], [-0.06, 6.22, 29.0], [-1.02, 1.29, 27.47]], "largest_force_eV_per_A": 0.053}, "run_times": ["structure search with the learned potential PET-MAD and D3 (102 atoms): 94 s on 16 vCPUs (AMD EPYC).", "r²SCAN+rVV10 potentials and edges of a bulk crystal in our DFT code, 2 runs (6 atoms): 5 to 11 s each on 16 vCPUs (AMD EPYC, Intel Xeon).", "HSE06 band edges of a bulk crystal in our DFT code, 2 runs (6 atoms): 6 to 9 s each on 16 vCPUs (AMD EPYC).", "r²SCAN+rVV10 relaxation of a slab in our DFT code, 3 runs (48 to 102 atoms): 47 to 431 s each on 16 vCPUs (AMD EPYC, Intel Xeon).", "r²SCAN+rVV10 single point of a slab in our DFT code, 3 runs (48 to 102 atoms): 19 to 229 s each on 16 vCPUs (AMD EPYC, Intel Xeon)."]}